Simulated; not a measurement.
{"series": "Adsorption of Hacac on hydroxylated (0001) faces of semiconductors", "what_changes": "the compound", "about": "These values are gathered from the members' own records, and the series may have further members that aren't given here. A pair of members is compared in the methods that have both. The methods disagree on it if two put it in opposite orders, each by more than any stated margin, and it's otherwise too close to tell if one is within that margin. Signs are counted likewise. A percentage is null where the mean size is within the margin. Agreement between methods doesn't show that they're right.", "quantities": [{"quantity": "adsorption energy, in eV", "methods_and_checks": ["Plane-wave PAW DFT, with one adsorbate in a periodic slab's cell. A learned potential proposed the poses, r²SCAN+rVV10 relaxed the best, and the other functionals took its lowest structure, which they relaxed again on metals and left as it was elsewhere, so another form may be lower in them. Each value is for the lowest structure found in which the adsorbate stays whole, counted from the clean slab and the free adsorbate, and is negative for binding. A member that reacted in every start, or in effect in its lowest structure, is missing. Reactions weren't searched for and no barrier was calculated, so a member with no remark on a lower product may be only metastable too. Members can also differ in their cell, as each one's coverage shows, and unlike surfaces in their slab's thickness and in how fully they're ended."], "members": [{"member": "4H-SiC(0001), with one OH on each top Si atom", "note": "1.0 per nm²; hydrogen-bonded; its class is unchecked against measurements", "r²SCAN+rVV10": -0.64, "rev-vdW-DF2": -0.53, "RPBE-D3": -0.52, "HSE06-D3": -0.6, "ωB97M-V": -0.69}, {"member": "AlN(0001), with OH on three in four of the top Al atoms and H₂O on the rest", "note": "1.0 per nm²; hydrogen-bonded; counted from a metastable form of the clean slab; its class is unchecked against measurements", "r²SCAN+rVV10": -0.68, "rev-vdW-DF2": -0.58, "RPBE-D3": -0.55, "HSE06-D3": -0.66, "ωB97M-V": -0.69}, {"member": "GaN(0001), with OH on three in four of the top Ga atoms and H₂O on the rest", "note": "1.0 per nm²; hydrogen-bonded; counted from a metastable form of the clean slab; its class is unchecked against measurements", "r²SCAN+rVV10": -0.72, "rev-vdW-DF2": -0.61, "RPBE-D3": -0.57, "HSE06-D3": -0.69, "ωB97M-V": -0.72}, {"member": "hydroxylated wurtzite ZnO(0001), with 5.6 bridging OH per nm²", "note": "0.9 per nm²; C bonded to the surface's O at 1.36 Å, hydrogen-bonded, with 5 Zn–O and 1 O–H bonds of the slab opened; the search also met a lower product of a reaction, at -2.19 eV in r²SCAN+rVV10; its class is unchecked against measurements", "r²SCAN+rVV10": -1.47, "rev-vdW-DF2": -1.17, "RPBE-D3": -1.27, "HSE06-D3": -1.55, "ωB97M-V": -1.46}], "agreement": {"margin": 0.05, "all methods": {"on_each_member's_sign": {"agree": 4, "disagree": 0}, "on_each_pair's_order": {"agree": 3, "disagree": 0, "too_close_to_tell": 3}}, "rev-vdW-DF2 against r²SCAN+rVV10": {"on_each_member's_sign": {"agree": 4, "disagree": 0}, "on_each_pair's_order": {"agree": 4, "disagree": 0, "too_close_to_tell": 2}, "mean_difference": 0.155, "mean_absolute_difference_as_percent_of_the_mean_size": 17.7, "mean_absolute_difference_in_changes_between_members_as_percent_of_their_mean_size": 23.7}, "RPBE-D3 against r²SCAN+rVV10": {"on_each_member's_sign": {"agree": 4, "disagree": 0}, "on_each_pair's_order": {"agree": 3, "disagree": 0, "too_close_to_tell": 3}, "mean_difference": 0.15, "mean_absolute_difference_as_percent_of_the_mean_size": 17.1, "mean_absolute_difference_in_changes_between_members_as_percent_of_their_mean_size": 10.3}, "HSE06-D3 against r²SCAN+rVV10": {"on_each_member's_sign": {"agree": 4, "disagree": 0}, "on_each_pair's_order": {"agree": 4, "disagree": 0, "too_close_to_tell": 2}, "mean_difference": 0.0025, "mean_absolute_difference_as_percent_of_the_mean_size": 4.8, "mean_absolute_difference_in_changes_between_members_as_percent_of_their_mean_size": 14.6}, "ωB97M-V against r²SCAN+rVV10": {"on_each_member's_sign": {"agree": 4, "disagree": 0}, "on_each_pair's_order": {"agree": 3, "disagree": 0, "too_close_to_tell": 3}, "mean_difference": -0.0125, "mean_absolute_difference_as_percent_of_the_mean_size": 2.0, "mean_absolute_difference_in_changes_between_members_as_percent_of_their_mean_size": 7.5}}}]}